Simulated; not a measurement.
{"formula": "SnB2S4", "space_group": "P2_1/c", "property": "surface energy and band edges", "of": {"face": "(1 1 0)", "termination": "S, with S at 0.14 Å, S at 0.85 Å, half a plane of B at 0.98 Å, 2 B at 1.24 Å and 2 S at 2.28 Å beneath it as cut"}, "method": {"name": "r²SCAN on a slab", "program": "dft"}, "notes": ["The cut isn't flat, but goes round some atoms.", "The slab is bare and stoichiometric. A learned potential (PET-OMat) chose its cut and starting positions, from which r²SCAN relaxed it.", "The values leave out spin–orbit coupling.", "The remaining notes are on the crystal's structure and ground state.", "The gap in r²SCAN is typically 20 to 30% too narrow, by our tests."], "caution": "Some of these results are doubtful; see the notes after them.", "structure": {"cell": {"a": 6.526, "b": 14.295, "c": 6.06, "beta": 111.56}, "sites": [["Sn", "4e", 0.2196, 0.1113, 0.2548], ["B", "4e", 0.2713, 0.7281, 0.8214], ["B", "4e", 0.4686, 0.5803, 0.5816], ["S", "4e", 0.0874, 0.7374, 0.0051], ["S", "4e", 0.2668, 0.0062, 0.8578], ["S", "4e", 0.3771, 0.6003, 0.8445], ["S", "4e", 0.4679, 0.1952, 0.0406]], "relaxed_in": "r²SCAN", "starting_structure": "a guess, made by putting other elements into another crystal's structure, and relaxing or resizing it with learned potentials", "slab": {"atoms": 56, "thickness_A": 11.2, "surface_cell": {"a": 6.06, "b": 15.71, "gamma": 98.8}}}, "values": {"surface_energy_J_per_m2": null, "ionisation_energy_eV": null, "electron_affinity_eV": null}, "ground_state": {"method": "r²SCAN", "program": "dft", "energy_above_hull_meV_per_atom": 19, "magnetic_order": "none"}, "notes_on_the_results": {"notes": ["More than 3.5 Å below the face, neighbouring atoms move 0.8 Å against each other as the slab relaxes, so it may no longer be a piece of this crystal. So its figures are unreliable, and none is given as a value.", "The cut breaks 4.3 Sn–S (2.98 Å) and 2.1 B–S (1.95 Å) bonds per nm², besides 2.1 Sn–S (3.18 Å) contacts, for the two new faces together."], "on_the_method": {"known_error": "None applies, since it gives no value."}}, "run_times": {"this_property": ["The learned potential PET-OMat, first guess at the structure, which DFT may not use (28 atoms): 8 s on 4 vCPUs (AMD EPYC).", "The learned potential PET-OMat, screening and relaxations of candidate slabs, 4 runs: from 2.0 min (at most 128 atoms, 1 face) to 9.3 min (at most 128 atoms, 15 faces) on 16 vCPUs, summing to 18 min.", "r²SCAN relaxation in a fixed cell, 7 runs (cell with vacuum): from 22 s (56 atoms, 9 k-points, 5 steps) to 96 s (56 atoms, 6 k-points, 14 steps) on 16 vCPUs (Intel Xeon), summing to 6.2 min.", "r²SCAN single point, 9 runs: from 11 s (56 atoms, 2 k-points, cell with vacuum) to 2.0 min (84 atoms, 8 k-points, cell with vacuum) on 16 vCPUs (Intel Xeon), summing to 6.1 min.", "r²SCAN single point, 4 runs: from 14 s (28 atoms, 4 k-points, cell with vacuum) to 37 s (28 atoms, 32 k-points) on 4 vCPUs (Intel Xeon), summing to 1.9 min.", "r²SCAN single point with band energies, 3 runs (cell with vacuum): from 61 s (56 atoms, 16 k-points, bands at 20 k-points) to 1.9 min (84 atoms, 8 k-points, bands at 17 k-points) on 16 vCPUs (Intel Xeon), summing to 4.0 min.", "r²SCAN single point with band energies, 2 runs (28 atoms, bands at 1 k-point): 23 s (16 k-points) and 24 s (20 k-points) on 4 vCPUs (Intel Xeon).", "HSE06 single point with band energies (28 atoms, 20 k-points, bands at 2 k-points): 55 s on 32 vCPUs (Intel Xeon).", "HSE06 single point, 3 runs (cell with vacuum): from 18 s (28 atoms, 4 k-points) to 49 s (56 atoms, 2 k-points) on 16 vCPUs (Intel Xeon), summing to 1.9 min.", "Together these used 10 vCPU-hours.", "These runs were for 4 cuts of its faces together."]}}